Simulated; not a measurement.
{"material": "Pnma LaBO₃(100) on R-3 ZnPtF₆(01-12)", "family": "junctions of semiconductors and insulators", "design": {"substrate": "ZnPtF6", "film": "LaBO3", "fit": 1}, "method": "One abrupt interface between two stoichiometric slabs in vacuum, at 0 K, with the film strained to the substrate. Indices are on the axes of each space group's standard setting. Each crystal was relaxed beforehand in r²SCAN+rVV10 in VASP. The learned potential PET-MAD ranked its faces and endings, and with D3 chose the arrangement, and but for magnetic metals and some other magnets set the film's thinning and inner displacements and each slab's far face, which DFT holds as they are. r²SCAN+rVV10 in our DFT code (PAW, 480 eV, dipole correction) relaxed up to 6 Å on each side of the interface, and the same atoms of each slab alone, for up to three pairs of endings. The values are those of the pair with the highest work of separation less the cost of its two cuts, which is the potential's less what the bare slabs gain in DFT. Band edges are those of the unstrained bulk crystals in HSE06, plus any spin–orbit shift from r²SCAN in VASP, lined up by the atoms' potentials in each slab's middle, and followed to the interface along any field there.", "check_against_measurements": {"summary": "The valence offsets were compared with published measurements on 103 pairs, whatever face was measured, and the conduction offsets on 40, many of them derived from measured gaps. They were 0.91 and 0.93 eV off (root mean square). Half of the valence offsets were within 0.38 eV, but 19 missed by over 1 eV, and the worst by 3.9 eV. Sorted afterwards, those with a face that is said to be made neutral by a partly filled plane, or with a warning of a field, did no better than predicting no change, and those with a gap of over 6 eV were about 1.2 eV off. The work and the dipole are unchecked. About a fifth of the library was added after this comparison: most of its magnets, ordered alloys and semimetals, every crystal of over 24 atoms, and those with Pr, Nd or a noble gas.", "properties": {"valence offset": {"bar": "missed, with a mean error in a change of 0.92 eV, against a bar of 0.35 and 1.76 for predicting no change", "least_change_taken_as_resolved": "0.95 eV"}, "conduction offset": {"bar": "missed, with a mean error in a change of 0.70 eV, against a bar of 0.35 and 1.42 for predicting no change", "least_change_taken_as_resolved": "0.95 eV"}}}, "known_limit": "Our DFT code often warns that a k-mesh, which is shifted off Γ, lacks the crystal's symmetry. For 107 bulk crystals with that warning, the HSE06 gaps were within 0.1 eV of VASP's. Its effect on the slabs is untested.", "warnings": ["Nothing tests how far the two crystals would react in time, or whether this interface could be grown. Other faces, endings or oxygen contents can give very different values."], "caution": "Some of these results are doubtful; see the notes after them.", "substrate": {"formula": "ZnPtF6", "space_group": "R-3", "lattice_lengths_A": [4.885, 4.885, 13.763], "face": "(01-12)", "cells_in_the_ending": 1, "outer_planes_before_relaxing": "F, F₂ at 1.2 Å, ZnPt at 1.8 Å, F₂ at 2.4 Å (the cut goes through a plane of F₂, and leaves it partly filled, with F)", "on_the_relaxed_bare_face": "each element's outermost atom lies at a depth of 0.0 Å for F, 1.7 Å for Pt and 1.9 Å for Zn", "hse06_gap_eV": 4.27, "r2scan_rvv10_gap_without_spin_orbit_coupling_eV": 2.73, "spin_orbit_coupling_included": true, "bare_ionisation_energy_eV": 10.17, "bare_electron_affinity_eV": 5.9}, "film": {"formula": "LaBO3", "space_group": "Pnma", "lattice_lengths_A": [5.806, 5.108, 8.235], "face": "(100)", "cells_in_the_ending": 1, "outer_planes_before_relaxing": "BO₃, La₂ at 1.0 Å, BO₃ at 1.9 Å, BO₃ at 2.9 Å", "on_the_relaxed_bare_face": "each element's outermost atom lies at a depth of 0.0 Å for B, 0.0 Å for O and 0.9 Å for La", "note": "The lattice lengths are the unstrained crystal's, and the bare levels the strained film's.", "hse06_gap_eV": 6.73, "r2scan_rvv10_gap_without_spin_orbit_coupling_eV": 5.33, "spin_orbit_coupling_included": true, "bare_ionisation_energy_eV": 7.18, "bare_electron_affinity_eV": 0.45}, "fit": "2 cells of LaBO₃(100) on 3 of ZnPtF₆(01-12), with [010] along [2-1-10], in 78.9 Å² and 260 atoms; the film is strained by −1.9% and −4.4% in the plane and +4.0% along its normal", "values": {"valence_offset_eV": 1.24, "conduction_offset_eV": 3.71, "work_of_separation_J_per_m2": 0.85, "shortest_distance_across_A": 1.91, "interface_dipole_eV": -1.74, "alignment": "staggered (type II), with the lower conduction edge in ZnPtF₆ and the higher valence edge in LaBO₃"}, "standard_errors": {}, "definitions": {"valence_offset_eV": "The film's valence edge less the substrate's.", "conduction_offset_eV": "The film's conduction edge less the substrate's.", "work_of_separation_J_per_m2": "The energy to part the interface into two relaxed slabs, with the film still strained.", "shortest_distance_across_A": "The shortest distance between an atom of the substrate and one of the film.", "interface_dipole_eV": "How far joining raises the film's levels against the substrate's, from where a common vacuum level puts them."}, "search": ["the learned potential PET-MAD, with D3's dispersion, relaxed 32 placings, and has a work of separation of 1.03 J/m² for this one", "ZnPtF₆ ends, before relaxing and in one cell of its face, in F, F₂ at 1.2 Å, ZnPt at 1.8 Å, F₂ at 2.4 Å (the cut goes through a plane of F₂, and leaves it partly filled, with F)", "LaBO₃ ends, before relaxing and in one cell of its face, in BO₃, La₂ at 1.0 Å, BO₃ at 1.9 Å, BO₃ at 2.9 Å"], "other_endings": [], "bonding": "shortest distance across 1.91 Å (O–Zn, the film's atom first); contacts within 1.17 times their covalent radii and 0.7 Å of both atoms' shortest: O–Zn 2.5 per nm² at 1.91–1.94 Å, La–F 5.1 per nm² at 2.47–2.92 Å", "structure": {"cell_A": [[4.885, 0.0, 0.0], [0.0, 16.156, 0.0], [0.0, 0.0, 53.76]], "symbols": "F F F Zn Pt F F F F F F Zn Pt F F F F F F Zn Pt F F F F F F Zn Pt F F F F F F Zn Pt F F F F F F Zn Pt F F F F F F Zn Pt F F F F F F Zn Pt F F F F F F Zn Pt F F F F F F Zn Pt F F F F F F Zn Pt F F F F F F Zn Pt F F F F F F Zn Pt F F F F F F Zn Pt F F F F F F Zn Pt F F F B O O O La La O O O B B O O O La La O O O B B O O O La La O O O B B O O O La La O O O B B O O O La La O O O B B O O O La La O O O B B O O O La La O O O B B O O O La La O O O B B O O O La La O O O B B O O O La La O O O B B O O O La La O O O B B O O O La La O O O B B O O O La La O O O B B O O O La La O O O B", "substrate_atoms": 120, "positions_from_the_learned_potential_A": [[3.17, 4.91, 7.43], [0.87, 0.3, 8.6], [1.58, 3.0, 8.58], [0.08, 1.94, 9.34], [2.44, 4.66, 9.16], [3.28, 0.95, 9.71], [4.01, 3.64, 9.69], [1.68, 4.38, 10.98], [0.84, 1.69, 11.13], [3.33, 2.42, 12.25], [4.09, 5.15, 12.27], [2.43, 4.13, 12.83], [0.01, 1.43, 12.87], [0.8, 3.12, 13.43], [1.59, 0.46, 13.44], [4.09, 1.19, 14.62], [3.23, 3.89, 14.69], [0.85, 4.62, 15.87], [1.64, 1.96, 15.88], [0.0, 0.95, 16.46], [2.44, 3.65, 16.46], [3.24, 5.33, 17.03], [4.03, 2.68, 17.05], [1.65, 3.4, 18.23], [0.79, 0.72, 18.29], [3.3, 1.45, 19.47], [4.09, 4.18, 19.48], [2.44, 3.15, 20.07], [0.01, 0.48, 20.08], [0.8, 2.15, 20.68], [1.6, 4.88, 20.67], [4.19, 0.24, 21.92], [3.08, 2.87, 22.06], [0.86, 3.64, 23.31], [1.52, 0.9, 23.41], [4.87, 15.79, 23.77], [2.39, 2.6, 23.86], [3.16, 4.36, 24.27], [3.92, 1.52, 24.54], [1.75, 2.29, 25.73], [3.17, 10.29, 7.43], [0.87, 5.69, 8.6], [1.58, 8.38, 8.58], [0.08, 7.33, 9.34], [2.44, 10.05, 9.16], [3.28, 6.34, 9.71], [4.01, 9.02, 9.69], [1.68, 9.76, 10.98], [0.84, 7.07, 11.13], [3.33, 7.8, 12.25], [4.09, 10.53, 12.27], [2.43, 9.52, 12.83], [0.01, 6.82, 12.87], [0.8, 8.5, 13.43], [1.59, 5.85, 13.44], [4.09, 6.57, 14.62], [3.23, 9.28, 14.69], [0.85, 10.0, 15.87], [1.64, 7.35, 15.88], [0.0, 6.34, 16.46], [2.44, 9.03, 16.46], [3.24, 10.72, 17.03], [4.03, 8.06, 17.05], [1.65, 8.79, 18.23], [0.79, 6.11, 18.29], [3.3, 6.83, 19.47], [4.09, 9.56, 19.48], [2.45, 8.53, 20.04], [0.01, 5.86, 20.07], [0.81, 7.54, 20.65], [1.54, 10.21, 20.6], [4.21, 5.63, 21.92], [3.25, 8.36, 22.0], [0.78, 9.14, 23.12], [1.65, 6.65, 23.19], [0.09, 5.48, 23.77], [2.43, 8.33, 23.76], [3.37, 9.94, 24.43], [4.02, 7.46, 24.43], [1.68, 8.42, 25.57], [3.17, 15.68, 7.43], [0.87, 11.07, 8.6], [1.58, 13.77, 8.58], [0.08, 12.72, 9.34], [2.44, 15.43, 9.16], [3.28, 11.72, 9.71], [4.01, 14.41, 9.69], [1.68, 15.15, 10.98], [0.84, 12.46, 11.13], [3.33, 13.19, 12.25], [4.09, 15.92, 12.27], [2.43, 14.9, 12.83], [0.01, 12.21, 12.87], [0.8, 13.89, 13.43], [1.59, 11.23, 13.44], [4.09, 11.96, 14.62], [3.23, 14.66, 14.69], [0.85, 15.39, 15.87], [1.64, 12.73, 15.88], [0.0, 11.73, 16.46], [2.44, 14.42, 16.46], [3.24, 16.1, 17.03], [4.03, 13.45, 17.05], [1.65, 14.17, 18.23], [0.79, 11.49, 18.29], [3.3, 12.22, 19.47], [4.09, 14.95, 19.48], [2.43, 13.97, 19.97], [4.87, 11.24, 20.01], [0.81, 12.91, 20.57], [1.6, 15.68, 20.66], [3.98, 11.0, 21.74], [3.26, 13.78, 21.76], [0.76, 14.17, 22.82], [1.74, 11.54, 22.76], [0.01, 10.88, 23.43], [2.38, 13.27, 23.39], [2.96, 15.01, 23.99], [4.04, 12.48, 24.07], [1.55, 12.53, 24.99], [1.77, 1.8, 46.33], [0.6, 2.52, 46.22], [2.93, 2.52, 46.18], [1.77, 0.44, 46.29], [1.76, 4.43, 45.29], [4.21, 0.62, 45.42], [4.21, 4.44, 44.42], [0.5, 6.49, 44.44], [3.03, 6.49, 44.44], [4.21, 5.82, 44.38], [1.77, 1.91, 43.4], [0.59, 1.23, 43.36], [2.94, 1.23, 43.36], [1.77, 3.29, 43.26], [1.77, 7.22, 42.45], [4.21, 3.17, 42.31], [4.21, 7.33, 41.47], [0.49, 5.27, 41.37], [3.04, 5.27, 41.37], [4.21, 5.97, 41.35], [1.77, 1.71, 40.37], [0.6, 2.41, 40.36], [2.94, 2.41, 40.35], [1.77, 0.36, 40.25], [1.77, 4.51, 39.39], [4.21, 0.47, 39.31], [4.21, 4.39, 38.45], [0.5, 6.45, 38.35], [3.04, 6.45, 38.35], [4.21, 5.75, 38.33], [1.77, 1.92, 37.36], [0.59, 1.22, 37.33], [2.94, 1.22, 37.34], [1.76, 3.27, 37.24], [1.77, 7.2, 36.37], [4.21, 3.16, 36.3], [4.21, 7.31, 35.43], [0.5, 5.26, 35.34], [3.04, 5.26, 35.34], [4.21, 5.95, 35.31], [1.77, 1.71, 34.34], [0.6, 2.41, 34.32], [2.94, 2.41, 34.32], [1.77, 0.36, 34.22], [1.77, 4.51, 33.36], [4.21, 0.47, 33.28], [4.21, 4.39, 32.42], [0.5, 6.45, 32.31], [3.04, 6.45, 32.31], [4.21, 5.75, 32.3], [1.75, 1.91, 31.39], [0.59, 1.2, 31.33], [2.93, 1.24, 31.4], [1.73, 3.28, 31.29], [1.75, 7.2, 30.27], [4.17, 3.17, 30.3], [4.14, 7.34, 29.3], [0.47, 5.31, 29.19], [3.03, 5.23, 29.49], [4.16, 5.96, 29.24], [1.61, 1.61, 28.44], [0.46, 2.33, 28.43], [2.78, 2.3, 28.55], [1.62, 0.3, 28.13], [1.77, 4.32, 27.34], [3.99, 0.65, 27.12], [4.12, 4.01, 26.8], [0.46, 5.71, 25.68], [3.26, 6.21, 26.77], [4.21, 5.29, 26.35], [1.77, 9.88, 46.33], [0.6, 10.6, 46.22], [2.93, 10.6, 46.18], [1.77, 8.51, 46.29], [1.76, 12.5, 45.29], [4.21, 8.7, 45.42], [4.21, 12.52, 44.42], [0.5, 14.57, 44.44], [3.03, 14.57, 44.44], [4.21, 13.9, 44.38], [1.77, 9.99, 43.4], [0.59, 9.31, 43.36], [2.94, 9.31, 43.36], [1.77, 11.37, 43.26], [1.77, 15.29, 42.45], [4.21, 11.24, 42.31], [4.21, 15.41, 41.47], [0.49, 13.35, 41.37], [3.04, 13.34, 41.37], [4.21, 14.04, 41.35], [1.77, 9.79, 40.37], [0.6, 10.49, 40.36], [2.94, 10.48, 40.35], [1.77, 8.43, 40.25], [1.77, 12.59, 39.39], [4.21, 8.55, 39.31], [4.21, 12.47, 38.45], [0.5, 14.53, 38.35], [3.04, 14.53, 38.35], [4.21, 13.83, 38.33], [1.77, 9.99, 37.36], [0.59, 9.3, 37.33], [2.94, 9.3, 37.34], [1.76, 11.35, 37.24], [1.77, 15.28, 36.37], [4.21, 11.24, 36.3], [4.21, 15.39, 35.43], [0.5, 13.34, 35.34], [3.04, 13.34, 35.34], [4.21, 14.03, 35.31], [1.77, 9.79, 34.34], [0.6, 10.49, 34.32], [2.94, 10.48, 34.32], [1.77, 8.43, 34.22], [1.77, 12.59, 33.36], [4.21, 8.55, 33.28], [4.21, 12.47, 32.42], [0.5, 14.53, 32.31], [3.04, 14.53, 32.31], [4.21, 13.83, 32.3], [1.79, 9.99, 31.32], [0.62, 9.29, 31.33], [2.96, 9.3, 31.28], [1.77, 11.35, 31.21], [1.78, 15.28, 30.29], [4.26, 11.22, 30.16], [4.18, 15.42, 29.35], [0.55, 13.39, 29.36], [3.11, 13.29, 29.43], [4.24, 14.06, 29.28], [1.79, 9.74, 28.18], [0.68, 10.52, 28.26], [3.02, 10.32, 28.05], [1.67, 8.36, 28.13], [1.93, 12.67, 27.35], [4.19, 8.31, 27.06], [4.54, 12.94, 26.71], [0.19, 15.11, 25.64], [3.03, 14.71, 26.73], [4.24, 14.2, 26.27]], "relaxed_positions_A": [[3.17, 4.91, 7.43], [0.87, 0.3, 8.6], [1.58, 3.0, 8.58], [0.08, 1.94, 9.34], [2.44, 4.66, 9.16], [3.28, 0.95, 9.71], [4.01, 3.64, 9.69], [1.68, 4.38, 10.98], [0.84, 1.69, 11.13], [3.33, 2.42, 12.25], [4.09, 5.15, 12.27], [2.43, 4.13, 12.83], [0.01, 1.43, 12.87], [0.8, 3.12, 13.43], [1.59, 0.46, 13.44], [4.09, 1.19, 14.62], [3.23, 3.89, 14.69], [0.85, 4.62, 15.87], [1.64, 1.96, 15.88], [0.0, 0.95, 16.46], [2.44, 3.65, 16.46], [3.24, 5.33, 17.03], [4.03, 2.68, 17.05], [1.65, 3.4, 18.23], [0.79, 0.72, 18.29], [3.3, 1.45, 19.47], [4.09, 4.18, 19.48], [2.45, 3.15, 20.1], [-0.0, 0.48, 20.08], [0.79, 2.16, 20.65], [1.59, 4.89, 20.65], [4.2, 0.23, 21.88], [3.11, 2.8, 22.0], [0.88, 3.66, 23.2], [1.49, 0.95, 23.38], [4.88, 15.83, 23.88], [2.4, 2.62, 23.81], [3.23, 4.35, 24.16], [3.89, 1.51, 24.49], [1.73, 2.43, 25.64], [3.17, 10.29, 7.43], [0.87, 5.69, 8.6], [1.58, 8.38, 8.58], [0.08, 7.33, 9.34], [2.44, 10.05, 9.16], [3.28, 6.34, 9.71], [4.01, 9.02, 9.69], [1.68, 9.76, 10.98], [0.84, 7.07, 11.13], [3.33, 7.8, 12.25], [4.09, 10.53, 12.27], [2.43, 9.52, 12.83], [0.01, 6.82, 12.87], [0.8, 8.5, 13.43], [1.59, 5.85, 13.44], [4.09, 6.57, 14.62], [3.23, 9.28, 14.69], [0.85, 10.0, 15.87], [1.64, 7.35, 15.88], [0.0, 6.34, 16.46], [2.44, 9.03, 16.46], [3.24, 10.72, 17.03], [4.03, 8.06, 17.05], [1.65, 8.79, 18.23], [0.79, 6.11, 18.29], [3.3, 6.83, 19.47], [4.09, 9.56, 19.48], [2.45, 8.53, 20.06], [0.01, 5.86, 20.07], [0.8, 7.54, 20.63], [1.56, 10.24, 20.58], [4.21, 5.62, 21.89], [3.22, 8.35, 21.92], [0.83, 9.19, 23.14], [1.67, 6.65, 23.15], [0.13, 5.47, 23.78], [2.47, 8.31, 23.73], [3.4, 9.93, 24.4], [4.06, 7.39, 24.32], [1.77, 8.39, 25.54], [3.17, 15.68, 7.43], [0.87, 11.07, 8.6], [1.58, 13.77, 8.58], [0.08, 12.72, 9.34], [2.44, 15.43, 9.16], [3.28, 11.72, 9.71], [4.01, 14.41, 9.69], [1.68, 15.15, 10.98], [0.84, 12.46, 11.13], [3.33, 13.19, 12.25], [4.09, 15.92, 12.27], [2.43, 14.9, 12.83], [0.01, 12.21, 12.87], [0.8, 13.89, 13.43], [1.59, 11.23, 13.44], [4.09, 11.96, 14.62], [3.23, 14.66, 14.69], [0.85, 15.39, 15.87], [1.64, 12.73, 15.88], [0.0, 11.73, 16.46], [2.44, 14.42, 16.46], [3.24, 16.1, 17.03], [4.03, 13.45, 17.05], [1.65, 14.17, 18.23], [0.79, 11.49, 18.29], [3.3, 12.22, 19.47], [4.09, 14.95, 19.48], [2.42, 13.97, 19.99], [4.87, 11.24, 20.02], [0.8, 12.92, 20.56], [1.59, 15.69, 20.64], [4.01, 10.99, 21.73], [3.26, 13.82, 21.75], [0.75, 14.24, 22.84], [1.72, 11.6, 22.74], [0.02, 10.91, 23.46], [2.36, 13.32, 23.38], [2.96, 15.05, 23.97], [4.01, 12.51, 24.01], [1.55, 12.6, 24.98], [1.72, 1.84, 46.41], [0.55, 2.56, 46.3], [2.88, 2.56, 46.25], [1.72, 0.48, 46.37], [1.71, 4.47, 45.37], [4.16, 0.66, 45.5], [4.16, 4.48, 44.5], [0.45, 6.53, 44.52], [2.98, 6.53, 44.52], [4.16, 5.86, 44.46], [1.72, 1.95, 43.47], [0.54, 1.27, 43.44], [2.89, 1.27, 43.43], [1.72, 3.33, 43.34], [1.72, 7.26, 42.53], [4.16, 3.21, 42.39], [4.16, 7.37, 41.55], [0.44, 5.31, 41.45], [2.99, 5.31, 41.45], [4.16, 6.01, 41.43], [1.72, 1.75, 40.45], [0.55, 2.45, 40.43], [2.89, 2.45, 40.43], [1.72, 0.4, 40.33], [1.72, 4.55, 39.47], [4.16, 0.51, 39.39], [4.16, 4.43, 38.53], [0.45, 6.49, 38.43], [2.99, 6.49, 38.43], [4.16, 5.79, 38.41], [1.72, 1.95, 37.43], [0.54, 1.26, 37.41], [2.89, 1.26, 37.41], [1.71, 3.31, 37.32], [1.72, 7.24, 36.45], [4.16, 3.2, 36.37], [4.16, 7.35, 35.5], [0.45, 5.3, 35.41], [2.99, 5.3, 35.41], [4.16, 5.99, 35.39], [1.72, 1.75, 34.41], [0.55, 2.45, 34.4], [2.89, 2.45, 34.39], [1.72, 0.4, 34.29], [1.72, 4.55, 33.43], [4.16, 0.51, 33.35], [4.16, 4.43, 32.49], [0.45, 6.49, 32.39], [2.99, 6.49, 32.39], [4.16, 5.79, 32.37], [1.71, 1.95, 31.42], [0.56, 1.23, 31.37], [2.89, 1.27, 31.41], [1.69, 3.31, 31.32], [1.71, 7.23, 30.39], [4.15, 3.21, 30.38], [4.1, 7.38, 29.39], [0.45, 5.37, 29.24], [3.0, 5.27, 29.51], [4.13, 6.0, 29.3], [1.61, 1.67, 28.46], [0.47, 2.39, 28.47], [2.79, 2.33, 28.56], [1.6, 0.34, 28.18], [1.78, 4.38, 27.43], [4.02, 0.64, 27.28], [4.07, 4.03, 26.78], [0.5, 5.62, 25.64], [3.35, 6.27, 26.78], [4.23, 5.3, 26.35], [1.72, 9.92, 46.41], [0.55, 10.64, 46.3], [2.88, 10.64, 46.25], [1.72, 8.55, 46.37], [1.71, 12.54, 45.37], [4.16, 8.74, 45.5], [4.16, 12.56, 44.5], [0.45, 14.61, 44.52], [2.98, 14.61, 44.52], [4.16, 13.94, 44.46], [1.72, 10.03, 43.47], [0.54, 9.35, 43.44], [2.89, 9.35, 43.43], [1.72, 11.41, 43.34], [1.72, 15.33, 42.53], [4.16, 11.28, 42.39], [4.16, 15.44, 41.55], [0.44, 13.39, 41.45], [2.99, 13.38, 41.45], [4.16, 14.08, 41.43], [1.72, 9.83, 40.45], [0.55, 10.53, 40.43], [2.89, 10.52, 40.43], [1.72, 8.47, 40.33], [1.72, 12.63, 39.47], [4.16, 8.59, 39.39], [4.16, 12.51, 38.53], [0.45, 14.56, 38.43], [2.99, 14.57, 38.43], [4.16, 13.87, 38.41], [1.72, 10.03, 37.43], [0.54, 9.34, 37.41], [2.89, 9.34, 37.41], [1.71, 11.39, 37.32], [1.72, 15.32, 36.45], [4.16, 11.28, 36.37], [4.16, 15.43, 35.5], [0.45, 13.38, 35.41], [2.99, 13.38, 35.41], [4.16, 14.07, 35.39], [1.72, 9.83, 34.41], [0.55, 10.53, 34.4], [2.89, 10.52, 34.39], [1.72, 8.47, 34.29], [1.72, 12.63, 33.43], [4.16, 8.59, 33.35], [4.16, 12.51, 32.49], [0.45, 14.56, 32.39], [2.99, 14.57, 32.39], [4.16, 13.87, 32.37], [1.73, 10.03, 31.36], [0.56, 9.33, 31.37], [2.91, 9.34, 31.32], [1.72, 11.39, 31.23], [1.73, 15.33, 30.41], [4.19, 11.27, 30.29], [4.13, 15.47, 29.39], [0.5, 13.45, 29.35], [3.05, 13.34, 29.47], [4.19, 14.1, 29.33], [1.67, 9.78, 28.23], [0.52, 10.48, 28.28], [2.87, 10.43, 28.14], [1.65, 8.4, 28.16], [1.85, 12.71, 27.42], [4.08, 8.43, 27.25], [4.47, 12.91, 26.65], [0.16, 15.11, 25.66], [2.99, 14.71, 26.74], [4.18, 14.18, 26.27]], "largest_force_eV_per_A": 0.016}, "notes_on_the_results": {"warnings": ["ZnPtF₆'s bare levels, and so the dipole, are those of its partly filled plane, and may be far from a real surface's. So may the line-up, where the crystals hardly bond.", "In the slab of LaBO₃, the elements' potentials have shifted from the bulk's by amounts that differ by 0.27 eV, and their mean places its edges."]}, "run_times": ["structure search with the learned potential PET-MAD and D3 (260 atoms): 812 s on 16 vCPUs (Intel Xeon).", "r²SCAN+rVV10 potentials and edges of a bulk crystal in our DFT code, 2 runs (8 to 20 atoms): 7 to 9 s each on 16 vCPUs (AMD EPYC).", "HSE06 band edges of a bulk crystal in our DFT code, 2 runs (8 to 20 atoms): 14 to 16 s each on 16 vCPUs (AMD EPYC, Intel Xeon).", "r²SCAN+rVV10 relaxation of a slab in our DFT code, 4 runs (120 to 260 atoms): 120 to 3,721 s each on 16 vCPUs (Intel Xeon).", "r²SCAN+rVV10 single point of a slab in our DFT code, 3 runs (120 to 260 atoms): 84 to 477 s each on 16 vCPUs (Intel Xeon)."]}